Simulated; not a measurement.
{"material": "Fm-3m HfN(100) on I-42d CuPN₂(101)", "family": "metals on semiconductors and insulators", "design": {"substrate": "CuPN2", "film": "HfN", "fit": 1}, "method": "One abrupt interface between two stoichiometric slabs in vacuum, at 0 K, with the film strained to the substrate. Indices are on the axes of each space group's standard setting. Each crystal was relaxed beforehand in r²SCAN+rVV10 in VASP. The learned potential PET-MAD ranked its faces and endings, and with D3 chose the arrangement, and but for magnetic metals and some other magnets set the film's thinning and inner displacements and each slab's far face, which DFT holds as they are. r²SCAN+rVV10 in our DFT code (PAW, 480 eV, dipole correction) relaxed up to 6 Å on each side of the interface, and the same atoms of each slab alone, for up to three pairs of endings. The values are those of the pair with the highest work of separation less the cost of its two cuts, which is the potential's less what the bare slabs gain in DFT. Band edges are those of the unstrained bulk crystals in HSE06, plus any spin–orbit shift from r²SCAN in VASP, lined up by the atoms' potentials in each slab's middle, and followed to the interface along any field there.", "check_against_measurements": {"summary": "The barriers were compared with published measurements on 249 pairs, whatever face was measured and with a pair's two barriers related by its measured gap, and were 0.45 eV off for electrons and 0.53 for holes (root mean square), with the largest misses on wide gaps. Their differences between two substrates under one metal beat predicting none, though for electrons only narrowly without the gaps of over 5 eV, but those between two metals on one substrate didn't: they were 0.44 eV off against 0.38, though 70% of those measured at 0.2 eV or more had the right sign. The works were compared with those of 62 pairs, mostly from liquid drops on ceramics or glass and then raised by 28% (the median by which the solid metals' calculated surface energies exceed their liquids' measured surface tensions), and were 0.76 J/m² too high on average, most of all on nitrides, SiC and diamond, and their differences were worse than predicting none (1.04 against 0.54 J/m²). The dipole is unchecked. Where two metals' barriers were calculated to differ by 0.65 eV or more, the measured difference was typically a third of that, so a ranking of metals is the calculation's, and may not hold in real contacts. The 25 electron barriers that were calculated at 0.6 eV or less, with 1.5 eV or more for holes, were 0.5 eV too low on average. About a fifth of the library was added after this comparison: most of its magnets, ordered alloys and semimetals, every crystal of over 24 atoms, and those with Pr, Nd or a noble gas. Eleven electron barriers with those metals, seven of them Cr's, were then 0.77 eV off, or 0.43 without Cr on BN, which was 2.2 eV too low. Three more were stopped unfinished.", "properties": {"electron barrier": {"bar": "missed, with an error in a change of substrate of 0.63 eV, against a bar of 0.40 and 1.31 for predicting no change", "least_change_taken_as_resolved": "0.65 eV"}, "hole barrier": {"bar": "missed, with an error in a change of substrate of 0.80 eV, against a bar of 0.40 and 1.71 for predicting no change", "least_change_taken_as_resolved": "0.8 eV"}}, "failed": {"a barrier's change between two metals on one substrate": "an error of 0.44 eV, against a bar of 0.40 and 0.38 for predicting no change", "work of separation": "an error in a change of 1.04 J/m², against a bar of 0.45 and 0.54 for predicting no change"}}, "known_limit": "Against measurements of liquid metals on crystals with a gap, this method's works of separation did worse than predicting no change. They are those of ideal, clean faces, and can be many times the measured ones, above all on diamond, SiC and nitrides. Our DFT code often warns that a k-mesh, which is shifted off Γ, lacks the crystal's symmetry. For 107 bulk crystals with that warning, the HSE06 gaps were within 0.1 eV of VASP's. Its effect on the slabs is untested.", "warnings": ["Nothing tests how far the two crystals would react in time, or whether this interface could be grown. Other faces, endings or oxygen contents can give very different values."], "caution": "Some of these results are doubtful; see the notes after them.", "substrate": {"formula": "CuPN2", "space_group": "I-42d", "lattice_lengths_A": [4.45, 4.45, 7.667], "face": "(101)", "cells_in_the_ending": 2, "outer_planes_before_relaxing": "Cu, N at 0.5 Å, Cu at 1.0 Å, P₂N₂ at 1.8 Å", "on_the_relaxed_bare_face": "each element's outermost atom lies at a depth of 0.0 Å for Cu, 0.2 Å for N and 1.5 Å for P", "hse06_gap_eV": 3.29, "r2scan_rvv10_gap_without_spin_orbit_coupling_eV": 2.12, "spin_orbit_coupling_included": true, "bare_ionisation_energy_eV": 6.27, "bare_electron_affinity_eV": 2.98}, "film": {"formula": "HfN", "space_group": "Fm-3m", "lattice_lengths_A": [4.514, 4.514, 4.514], "face": "(100)", "cells_in_the_ending": 1, "outer_planes_before_relaxing": "HfN, HfN at 2.3 Å", "on_the_relaxed_bare_face": "each element's outermost atom lies at a depth of 0.0 Å for N and 0.1 Å for Hf", "note": "The lattice lengths are the unstrained crystal's, and the bare levels the strained film's.", "bare_work_function_eV": 2.4}, "fit": "4 cells of HfN(100) on 2 of CuPN₂(101), with [001] along [010], in 39.4 Å² and 128 atoms; the film is strained by −1.4% and −1.8% in the plane and +0.7% along its normal", "values": {"electron_barrier_eV": 1.81, "hole_barrier_eV": 1.48, "work_of_separation_J_per_m2": 2.71, "shortest_distance_across_A": 1.96, "interface_dipole_eV": -2.39}, "standard_errors": {}, "definitions": {"electron_barrier_eV": "The substrate's conduction edge less the Fermi level.", "hole_barrier_eV": "The Fermi level less the substrate's valence edge.", "work_of_separation_J_per_m2": "The energy to part the interface into two relaxed slabs, with the film still strained.", "shortest_distance_across_A": "The shortest distance between an atom of the substrate and one of the film.", "interface_dipole_eV": "How far joining raises the film's levels against the substrate's, from where a common vacuum level puts them."}, "search": ["the learned potential PET-MAD, with D3's dispersion, relaxed 32 placings, and has a work of separation of 2.54 J/m² for this one", "CuPN₂(101) is made neutral by a partly filled outer plane, and ends, before relaxing and in 2 cells of its face, in Cu, N at 0.5 Å, Cu at 1.0 Å, P₂N₂ at 1.8 Å", "HfN ends, before relaxing and in one cell of its face, in HfN, HfN at 2.3 Å"], "other_endings": [], "bonding": "shortest distance across 1.96 Å (N–Cu, the film's atom first); contacts within 1.17 times their covalent radii and 0.7 Å of both atoms' shortest: N–Cu 5.1 per nm² at 1.96–2.16 Å, Hf–N 5.1 per nm² at 2.20–2.27 Å, Hf–Cu 2.5 per nm² at 2.60 Å, Hf–P 2.5 per nm² at 3.11 Å", "structure": {"cell_A": [[4.45, 0.0, 0.0], [0.0, 8.865, 0.0], [0.0, 0.0, 46.08]], "symbols": "Cu N Cu N N P P N N P P N N Cu Cu N N Cu Cu N N P P N N P P N N Cu Cu N N Cu Cu N N P P N N P P N N Cu Cu N N Cu Cu N N P P N N P P N N Cu Cu N N Cu Cu N N P P N N P P N N Cu N Cu Hf N Hf N Hf N Hf N Hf N Hf N Hf N Hf N Hf N Hf N Hf N Hf N Hf N Hf N Hf N Hf N Hf N Hf N Hf N Hf N Hf N Hf N Hf N Hf N", "substrate_atoms": 80, "positions_from_the_learned_potential_A": [[0.01, 6.99, 6.77], [1.55, 8.02, 6.89], [0.22, 0.45, 7.59], [3.31, 6.46, 8.22], [1.12, 2.1, 8.2], [2.21, 7.7, 8.29], [4.42, 3.33, 8.2], [0.75, 4.66, 8.88], [3.01, 0.25, 8.83], [0.01, 6.03, 9.3], [2.24, 1.66, 9.27], [1.13, 7.24, 9.54], [3.36, 2.83, 9.54], [0.01, 8.81, 10.23], [2.23, 4.38, 10.18], [3.68, 5.77, 10.77], [1.47, 1.33, 10.75], [2.22, 7.14, 11.23], [4.43, 2.68, 11.21], [3.34, 8.71, 12.03], [1.11, 4.27, 12.02], [2.22, 1.05, 12.16], [4.45, 5.48, 12.17], [0.74, 6.87, 12.67], [2.96, 2.43, 12.67], [0.0, 8.25, 13.15], [2.22, 3.82, 13.15], [1.11, 0.59, 13.3], [3.34, 5.02, 13.3], [0.0, 2.16, 14.11], [2.22, 6.6, 14.11], [3.71, 7.98, 14.59], [1.49, 3.55, 14.59], [2.22, 0.51, 15.07], [0.0, 4.94, 15.07], [3.34, 2.08, 15.88], [1.11, 6.51, 15.88], [2.22, 3.28, 16.03], [0.0, 7.71, 16.03], [0.74, 0.24, 16.51], [2.96, 4.67, 16.51], [0.0, 1.62, 17.0], [2.22, 6.06, 17.0], [1.11, 2.82, 17.15], [3.34, 7.25, 17.15], [0.0, 4.4, 17.96], [2.22, 8.83, 17.96], [3.71, 1.35, 18.44], [1.49, 5.78, 18.44], [2.22, 2.74, 18.92], [0.0, 7.17, 18.92], [3.34, 4.32, 19.73], [1.11, 8.75, 19.73], [2.22, 5.51, 19.88], [0.0, 1.08, 19.88], [0.74, 2.47, 20.36], [2.96, 6.9, 20.36], [4.45, 3.86, 20.85], [2.22, 8.29, 20.84], [1.12, 5.05, 21.01], [3.34, 0.63, 21.01], [0.01, 6.62, 21.77], [2.24, 2.21, 21.79], [3.7, 3.61, 22.29], [1.46, 8.0, 22.27], [2.22, 4.97, 22.8], [0.0, 0.53, 22.8], [3.38, 6.55, 23.48], [1.11, 2.1, 23.5], [2.23, 7.71, 23.7], [0.01, 3.29, 23.74], [0.78, 4.67, 24.26], [2.97, 0.24, 24.17], [4.41, 6.08, 24.7], [2.2, 1.65, 24.69], [1.14, 7.25, 24.87], [3.35, 2.82, 24.84], [2.17, 4.26, 25.71], [3.56, 5.71, 26.0], [1.75, 8.82, 26.02], [2.3, 8.84, 39.09], [0.07, 8.84, 39.31], [0.07, 8.84, 36.92], [2.29, 8.84, 36.93], [2.29, 8.84, 34.65], [0.07, 8.84, 34.65], [0.07, 8.85, 32.37], [2.29, 8.84, 32.43], [2.29, 8.83, 30.18], [0.07, 8.85, 30.11], [0.04, 8.84, 28.0], [2.32, 8.79, 27.9], [2.3, 4.41, 39.09], [0.07, 4.41, 39.31], [0.07, 4.41, 36.92], [2.29, 4.41, 36.93], [2.29, 4.41, 34.65], [0.07, 4.41, 34.65], [0.07, 4.4, 32.36], [2.29, 4.41, 32.41], [2.27, 4.41, 30.14], [0.05, 4.42, 29.98], [0.02, 4.47, 27.64], [2.24, 4.36, 27.87], [0.07, 2.19, 39.09], [2.29, 2.19, 39.31], [2.29, 2.19, 36.92], [0.07, 2.19, 36.93], [0.07, 2.19, 34.65], [2.29, 2.19, 34.65], [2.28, 2.2, 32.35], [0.06, 2.19, 32.42], [0.04, 2.22, 30.12], [2.26, 2.19, 29.98], [2.24, 2.17, 27.73], [0.01, 2.22, 27.88], [0.07, 6.63, 39.09], [2.29, 6.63, 39.31], [2.29, 6.63, 36.92], [0.07, 6.63, 36.93], [0.07, 6.63, 34.65], [2.29, 6.63, 34.65], [2.3, 6.62, 32.38], [0.07, 6.62, 32.44], [0.09, 6.6, 30.17], [2.33, 6.61, 30.01], [2.38, 6.59, 27.64], [0.17, 6.68, 28.05]], "relaxed_positions_A": [[0.01, 6.99, 6.77], [1.55, 8.02, 6.89], [0.22, 0.45, 7.59], [3.31, 6.46, 8.22], [1.12, 2.1, 8.2], [2.21, 7.7, 8.29], [4.42, 3.33, 8.2], [0.75, 4.66, 8.88], [3.01, 0.25, 8.83], [0.01, 6.03, 9.3], [2.24, 1.66, 9.27], [1.13, 7.24, 9.54], [3.36, 2.83, 9.54], [0.01, 8.81, 10.23], [2.23, 4.38, 10.18], [3.68, 5.77, 10.77], [1.47, 1.33, 10.75], [2.22, 7.14, 11.23], [4.43, 2.68, 11.21], [3.34, 8.71, 12.03], [1.11, 4.27, 12.02], [2.22, 1.05, 12.16], [4.45, 5.48, 12.17], [0.74, 6.87, 12.67], [2.96, 2.43, 12.67], [0.0, 8.25, 13.15], [2.22, 3.82, 13.15], [1.11, 0.59, 13.3], [3.34, 5.02, 13.3], [0.0, 2.16, 14.11], [2.22, 6.6, 14.11], [3.71, 7.98, 14.59], [1.49, 3.55, 14.59], [2.22, 0.51, 15.07], [0.0, 4.94, 15.07], [3.34, 2.08, 15.88], [1.11, 6.51, 15.88], [2.22, 3.28, 16.03], [0.0, 7.71, 16.03], [0.74, 0.24, 16.51], [2.96, 4.67, 16.51], [0.0, 1.62, 17.0], [2.22, 6.06, 17.0], [1.11, 2.82, 17.15], [3.34, 7.25, 17.15], [0.0, 4.4, 17.96], [2.22, 8.83, 17.96], [3.71, 1.35, 18.44], [1.49, 5.78, 18.44], [2.22, 2.74, 18.92], [0.0, 7.17, 18.92], [3.34, 4.32, 19.73], [1.11, 8.75, 19.73], [2.22, 5.51, 19.88], [0.0, 1.08, 19.88], [0.74, 2.47, 20.36], [2.96, 6.9, 20.36], [4.45, 3.86, 20.85], [2.22, 8.29, 20.84], [1.12, 5.05, 21.01], [3.34, 0.62, 21.01], [0.01, 6.62, 21.79], [2.23, 2.2, 21.8], [3.71, 3.6, 22.31], [1.47, 8.01, 22.27], [2.18, 4.96, 22.79], [-0.01, 0.53, 22.8], [3.36, 6.53, 23.5], [1.11, 2.1, 23.54], [2.23, 7.71, 23.69], [-0.0, 3.29, 23.75], [0.77, 4.67, 24.29], [2.98, 0.23, 24.19], [4.4, 6.09, 24.72], [2.2, 1.63, 24.72], [1.13, 7.27, 24.87], [3.34, 2.82, 24.88], [2.16, 4.3, 25.72], [3.56, 5.74, 26.03], [1.79, 8.76, 26.05], [2.3, 8.84, 39.13], [0.07, 8.84, 39.35], [0.07, 8.84, 36.96], [2.3, 8.84, 36.98], [2.29, 8.84, 34.7], [0.07, 8.84, 34.7], [0.07, 8.85, 32.37], [2.29, 8.84, 32.51], [2.29, 8.82, 30.22], [0.07, 8.85, 30.08], [0.06, 8.83, 28.0], [2.33, 8.8, 27.93], [2.3, 4.41, 39.13], [0.07, 4.41, 39.35], [0.07, 4.41, 36.96], [2.3, 4.41, 36.98], [2.29, 4.41, 34.7], [0.07, 4.41, 34.7], [0.07, 4.4, 32.37], [2.3, 4.41, 32.5], [2.27, 4.4, 30.19], [0.04, 4.41, 29.96], [0.03, 4.46, 27.67], [2.23, 4.37, 27.88], [0.07, 2.19, 39.13], [2.3, 2.19, 39.35], [2.3, 2.19, 36.96], [0.07, 2.19, 36.98], [0.07, 2.19, 34.7], [2.29, 2.19, 34.7], [2.29, 2.19, 32.35], [0.07, 2.19, 32.51], [0.04, 2.24, 30.18], [2.27, 2.17, 29.97], [2.25, 2.18, 27.78], [0.02, 2.21, 27.91], [0.07, 6.62, 39.13], [2.3, 6.62, 39.35], [2.3, 6.62, 36.96], [0.07, 6.62, 36.98], [0.07, 6.62, 34.7], [2.29, 6.62, 34.7], [2.3, 6.62, 32.39], [0.06, 6.62, 32.52], [0.09, 6.59, 30.21], [2.33, 6.61, 30.01], [2.37, 6.59, 27.67], [0.17, 6.68, 28.08]], "largest_force_eV_per_A": 0.061}, "notes_on_the_results": {"warnings": ["The slab of CuPN₂ carries a field, by which its levels are put 0.21 eV lower at the interface than in its middle. The values are less sure for that.", "Alone, the slab of CuPN₂ has states deep in its gap, as a face that isn't fully reconstructed does. Its bare levels, the dipole and the work may therefore be far from a real surface's, and so may the line-up where the crystals hardly bond.", "The joined cell has rearranged, moving an atom of Cu in CuPN₂ by 1.7 Å, and another search could end elsewhere."]}, "run_times": ["structure search with the learned potential PET-MAD and D3 (128 atoms): 266 s on 16 vCPUs (AMD EPYC).", "r²SCAN+rVV10 potentials and edges of a bulk crystal in our DFT code (8 atoms): 6 s on 16 vCPUs (AMD EPYC).", "HSE06 band edges of a bulk crystal in our DFT code (8 atoms): 8 s on 16 vCPUs (AMD EPYC).", "r²SCAN+rVV10 relaxation of a slab in our DFT code, 2 runs (80 to 128 atoms): 89 to 251 s each on 16 vCPUs (AMD EPYC).", "r²SCAN+rVV10 single point of a slab in our DFT code, 2 runs (80 to 128 atoms): 147 to 629 s each on 16 vCPUs (Intel Xeon).", "r²SCAN+rVV10 relaxation of a slab in our DFT code (48 atoms): 397 s on 16 vCPUs (Intel Xeon).", "r²SCAN+rVV10 single point of a slab in our DFT code (48 atoms): 151 s on 16 vCPUs (AMD EPYC)."]}